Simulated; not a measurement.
{"material": "F-43m GaN(110) on P-43m Cu₃VS₄(110)", "family": "junctions of semiconductors and insulators", "design": {"substrate": "Cu3VS4", "film": "GaN F-43m", "fit": 1}, "method": "One abrupt interface between two stoichiometric slabs in vacuum, at 0 K, with the film strained to the substrate. Indices are on the axes of each space group's standard setting. Each crystal was relaxed beforehand in r²SCAN+rVV10 in VASP. The learned potential PET-MAD ranked its faces and endings, and with D3 chose the arrangement, and but for magnetic metals and some other magnets set the film's thinning and inner displacements and each slab's far face, which DFT holds as they are. r²SCAN+rVV10 in our DFT code (PAW, 480 eV, dipole correction) relaxed up to 6 Å on each side of the interface, and the same atoms of each slab alone, for up to three pairs of endings. The values are those of the pair with the highest work of separation less the cost of its two cuts, which is the potential's less what the bare slabs gain in DFT. Band edges are those of the unstrained bulk crystals in HSE06, plus any spin–orbit shift from r²SCAN in VASP, lined up by the atoms' potentials in each slab's middle, and followed to the interface along any field there.", "check_against_measurements": {"summary": "The valence offsets were compared with published measurements on 103 pairs, whatever face was measured, and the conduction offsets on 40, many of them derived from measured gaps. They were 0.91 and 0.93 eV off (root mean square). Half of the valence offsets were within 0.38 eV, but 19 missed by over 1 eV, and the worst by 3.9 eV. Sorted afterwards, those with a face that is said to be made neutral by a partly filled plane, or with a warning of a field, did no better than predicting no change, and those with a gap of over 6 eV were about 1.2 eV off. The work and the dipole are unchecked. About a fifth of the library was added after this comparison: most of its magnets, ordered alloys and semimetals, every crystal of over 24 atoms, and those with Pr, Nd or a noble gas.", "properties": {"valence offset": {"bar": "missed, with a mean error in a change of 0.92 eV, against a bar of 0.35 and 1.76 for predicting no change", "least_change_taken_as_resolved": "0.95 eV"}, "conduction offset": {"bar": "missed, with a mean error in a change of 0.70 eV, against a bar of 0.35 and 1.42 for predicting no change", "least_change_taken_as_resolved": "0.95 eV"}}}, "known_limit": "Our DFT code often warns that a k-mesh, which is shifted off Γ, lacks the crystal's symmetry. For 107 bulk crystals with that warning, the HSE06 gaps were within 0.1 eV of VASP's. Its effect on the slabs is untested.", "warnings": ["Nothing tests how far the two crystals would react in time, or whether this interface could be grown. Other faces, endings or oxygen contents can give very different values."], "caution": "Some of these results are doubtful; see the notes after them.", "substrate": {"formula": "Cu3VS4", "space_group": "P-43m", "lattice_lengths_A": [5.342, 5.342, 5.342], "face": "(110)", "cells_in_the_ending": 1, "outer_planes_before_relaxing": "CuS, CuVS₂ at 1.9 Å (the cut goes through a plane of Cu₂S₂, and leaves it partly filled, with CuS)", "on_the_relaxed_bare_face": "each element's outermost atom lies at a depth of 0.0 Å for S, 0.3 Å for Cu and 1.8 Å for V", "hse06_gap_eV": 2.0, "r2scan_rvv10_gap_without_spin_orbit_coupling_eV": 1.19, "spin_orbit_coupling_included": true, "bare_ionisation_energy_eV": 5.3, "bare_electron_affinity_eV": 3.3}, "film": {"formula": "GaN", "space_group": "F-43m", "lattice_lengths_A": [4.497, 4.497, 4.497], "face": "(110)", "cells_in_the_ending": 1, "outer_planes_before_relaxing": "GaN, GaN at 1.6 Å", "on_the_relaxed_bare_face": "each element's outermost atom lies at a depth of 0.0 Å for N and 0.2 Å for Ga", "note": "The lattice lengths are the unstrained crystal's, and the bare levels the strained film's.", "hse06_gap_eV": 3.0, "r2scan_rvv10_gap_without_spin_orbit_coupling_eV": 2.14, "spin_orbit_coupling_included": true, "bare_ionisation_energy_eV": 6.63, "bare_electron_affinity_eV": 3.62}, "fit": "3 cells of GaN(110) on 1 of Cu₃VS₄(110), with [1-1-2] along [001], in 40.4 Å² and 120 atoms; the film is strained by −3.0% and −3.0% in the plane and +1.9% along its normal", "values": {"valence_offset_eV": -1.05, "conduction_offset_eV": -0.04, "work_of_separation_J_per_m2": 1.13, "shortest_distance_across_A": 1.93, "interface_dipole_eV": 0.28, "alignment": "between types I and II, as the two conduction edges are nearly level"}, "standard_errors": {}, "definitions": {"valence_offset_eV": "The film's valence edge less the substrate's.", "conduction_offset_eV": "The film's conduction edge less the substrate's.", "work_of_separation_J_per_m2": "The energy to part the interface into two relaxed slabs, with the film still strained.", "shortest_distance_across_A": "The shortest distance between an atom of the substrate and one of the film.", "interface_dipole_eV": "How far joining raises the film's levels against the substrate's, from where a common vacuum level puts them."}, "search": ["the learned potential PET-MAD, with D3's dispersion, relaxed 32 placings, and has a work of separation of 1.14 J/m² for this one", "Cu₃VS₄ ends, before relaxing and in one cell of its face, in CuS, CuVS₂ at 1.9 Å (the cut goes through a plane of Cu₂S₂, and leaves it partly filled, with CuS)", "GaN ends, before relaxing and in one cell of its face, in GaN, GaN at 1.6 Å"], "other_endings": [], "bonding": "shortest distance across 1.93 Å (N–Cu, the film's atom first); contacts within 1.17 times their covalent radii and 0.7 Å of both atoms' shortest: N–Cu 2.5 per nm² at 1.93 Å, Ga–S 2.5 per nm² at 2.35 Å", "structure": {"cell_A": [[5.342, 0.0, 0.0], [0.0, 7.555, 0.0], [0.0, 0.0, 56.0]], "symbols": "Cu S Cu V S S S Cu Cu S Cu V S S S Cu Cu S Cu V S S S Cu Cu S Cu V S S S Cu Cu S Cu V S S S Cu Cu S Cu V S S S Cu Ga N Ga N Ga N Ga N Ga N Ga N Ga N Ga N Ga N Ga N Ga N Ga N Ga N Ga N Ga N Ga N Ga N Ga N Ga N Ga N Ga N Ga N Ga N Ga N Ga N Ga N Ga N Ga N Ga N Ga N Ga N Ga N Ga N Ga N Ga N Ga N", "substrate_atoms": 48, "positions_from_the_learned_potential_A": [[2.9, 1.99, 7.2], [3.96, 0.12, 6.84], [5.34, 0.02, 8.65], [2.67, 7.54, 8.64], [1.36, 1.86, 8.73], [1.43, 5.79, 8.61], [3.94, 7.52, 10.45], [2.63, 5.66, 10.54], [2.69, 1.87, 10.57], [3.94, 3.78, 10.65], [0.0, 3.78, 12.45], [2.67, 3.78, 12.45], [1.4, 5.58, 12.45], [1.4, 1.98, 12.45], [3.95, 3.78, 14.25], [2.67, 1.89, 14.34], [2.67, 5.67, 14.34], [3.95, 0.0, 14.43], [0.0, 0.0, 16.23], [2.67, 0.0, 16.23], [1.4, 1.8, 16.23], [1.4, 5.75, 16.23], [3.95, 0.0, 18.03], [2.67, 5.67, 18.12], [2.67, 1.89, 18.12], [3.95, 3.78, 18.2], [0.0, 3.78, 20.01], [2.67, 3.78, 20.01], [1.4, 5.58, 20.01], [1.4, 1.98, 20.01], [3.95, 3.78, 21.81], [2.67, 1.89, 21.9], [2.67, 5.67, 21.9], [3.95, 0.0, 21.98], [0.01, 7.55, 23.78], [2.68, 0.0, 23.79], [1.39, 1.8, 23.78], [1.41, 5.75, 23.79], [3.95, 0.01, 25.58], [2.69, 5.68, 25.68], [2.66, 1.89, 25.68], [3.96, 3.78, 25.73], [0.07, 3.75, 27.48], [2.7, 3.76, 27.54], [1.44, 5.6, 27.6], [1.49, 1.99, 27.62], [4.04, 3.82, 29.27], [2.63, 5.52, 29.46], [0.14, 0.31, 48.92], [1.8, 1.03, 49.16], [2.65, 0.43, 47.53], [4.45, 1.04, 47.49], [5.32, 0.43, 45.86], [0.01, 6.07, 45.88], [2.64, 0.43, 44.26], [4.45, 1.04, 44.26], [5.31, 0.43, 42.64], [5.34, 6.08, 42.64], [4.42, 2.95, 41.02], [4.45, 1.04, 41.02], [5.31, 0.43, 39.4], [1.78, 1.04, 39.4], [2.64, 0.43, 37.78], [4.45, 1.04, 37.78], [5.31, 0.44, 36.17], [5.33, 6.09, 36.18], [2.65, 0.43, 34.58], [4.45, 1.04, 34.55], [5.31, 0.45, 32.91], [5.3, 6.1, 32.96], [2.8, 0.39, 31.52], [4.48, 1.0, 31.27], [1.92, 2.83, 48.92], [3.58, 3.55, 49.16], [4.43, 2.94, 47.53], [0.89, 3.56, 47.49], [1.76, 2.95, 45.86], [1.79, 1.04, 45.88], [4.42, 2.95, 44.26], [0.89, 3.56, 44.26], [1.75, 2.95, 42.64], [1.78, 1.04, 42.64], [0.86, 5.47, 41.02], [0.89, 3.56, 41.02], [1.75, 2.95, 39.4], [3.56, 3.56, 39.4], [4.42, 2.95, 37.78], [0.89, 3.56, 37.78], [1.76, 2.95, 36.18], [1.78, 1.04, 36.17], [4.44, 2.95, 34.55], [0.9, 3.56, 34.56], [1.78, 2.95, 32.93], [1.77, 1.04, 32.96], [4.57, 2.84, 31.35], [0.95, 3.53, 31.34], [3.7, 5.35, 48.92], [0.02, 6.07, 49.16], [0.87, 5.46, 47.53], [2.67, 6.08, 47.49], [3.54, 5.47, 45.86], [3.57, 3.56, 45.88], [0.86, 5.47, 44.26], [2.67, 6.08, 44.26], [3.53, 5.47, 42.64], [3.56, 3.56, 42.64], [2.64, 0.43, 41.02], [2.67, 6.08, 41.02], [3.53, 5.47, 39.4], [5.34, 6.08, 39.4], [0.86, 5.47, 37.78], [2.67, 6.08, 37.78], [3.53, 5.47, 36.17], [3.57, 3.56, 36.16], [0.85, 5.46, 34.59], [2.66, 6.07, 34.53], [3.52, 5.44, 32.9], [3.59, 3.55, 32.9], [0.94, 5.33, 31.55], [2.6, 6.13, 31.28]], "relaxed_positions_A": [[2.9, 1.99, 7.2], [3.96, 0.12, 6.84], [5.34, 0.02, 8.65], [2.67, 7.54, 8.64], [1.36, 1.86, 8.73], [1.43, 5.79, 8.61], [3.94, 7.52, 10.45], [2.63, 5.66, 10.54], [2.69, 1.87, 10.57], [3.94, 3.78, 10.65], [0.0, 3.78, 12.45], [2.67, 3.78, 12.45], [1.4, 5.58, 12.45], [1.4, 1.98, 12.45], [3.95, 3.78, 14.25], [2.67, 1.89, 14.34], [2.67, 5.67, 14.34], [3.95, 0.0, 14.43], [0.0, 0.0, 16.23], [2.67, 0.0, 16.23], [1.4, 1.8, 16.23], [1.4, 5.75, 16.23], [3.95, 0.0, 18.03], [2.67, 5.67, 18.12], [2.67, 1.89, 18.12], [3.95, 3.78, 18.2], [0.0, 3.78, 20.01], [2.67, 3.78, 20.01], [1.4, 5.58, 20.01], [1.4, 1.98, 20.01], [3.95, 3.78, 21.81], [2.67, 1.89, 21.9], [2.67, 5.67, 21.9], [3.95, 0.0, 21.98], [0.01, 7.55, 23.78], [2.68, -0.0, 23.78], [1.4, 1.8, 23.78], [1.41, 5.75, 23.8], [3.96, 0.01, 25.58], [2.69, 5.68, 25.69], [2.68, 1.89, 25.66], [3.96, 3.78, 25.71], [0.06, 3.75, 27.46], [2.71, 3.75, 27.53], [1.45, 5.59, 27.61], [1.48, 1.99, 27.57], [4.04, 3.79, 29.26], [2.67, 5.49, 29.47], [0.13, 0.31, 48.93], [1.79, 1.03, 49.18], [2.64, 0.43, 47.55], [4.44, 1.05, 47.5], [5.31, 0.43, 45.87], [0.0, 6.08, 45.9], [2.64, 0.44, 44.28], [4.45, 1.05, 44.28], [5.31, 0.44, 42.66], [5.34, 6.08, 42.66], [4.42, 2.95, 41.04], [4.45, 1.05, 41.04], [5.31, 0.44, 39.42], [1.77, 1.05, 39.42], [2.64, 0.44, 37.8], [4.45, 1.05, 37.8], [5.3, 0.44, 36.18], [5.33, 6.09, 36.19], [2.64, 0.43, 34.58], [4.45, 1.05, 34.57], [5.3, 0.45, 32.91], [5.29, 6.1, 32.97], [2.78, 0.41, 31.51], [4.48, 1.0, 31.28], [1.92, 2.83, 48.93], [3.57, 3.55, 49.18], [4.42, 2.95, 47.55], [0.88, 3.56, 47.5], [1.75, 2.95, 45.87], [1.78, 1.04, 45.9], [4.42, 2.95, 44.28], [0.88, 3.56, 44.28], [1.75, 2.95, 42.66], [1.77, 1.05, 42.66], [0.86, 5.47, 41.04], [0.88, 3.56, 41.04], [1.75, 2.95, 39.42], [3.56, 3.56, 39.42], [4.42, 2.95, 37.8], [0.88, 3.56, 37.8], [1.75, 2.95, 36.18], [1.77, 1.04, 36.19], [4.43, 2.96, 34.55], [0.9, 3.56, 34.58], [1.78, 2.96, 32.94], [1.76, 1.05, 32.97], [4.57, 2.84, 31.34], [0.95, 3.54, 31.34], [3.7, 5.35, 48.93], [0.01, 6.07, 49.18], [0.86, 5.46, 47.55], [2.66, 6.08, 47.5], [3.53, 5.47, 45.87], [3.56, 3.56, 45.9], [0.86, 5.47, 44.28], [2.67, 6.08, 44.28], [3.53, 5.47, 42.66], [3.56, 3.56, 42.66], [2.64, 0.44, 41.04], [2.67, 6.08, 41.04], [3.53, 5.47, 39.42], [5.34, 6.08, 39.42], [0.86, 5.47, 37.8], [2.67, 6.08, 37.8], [3.52, 5.47, 36.17], [3.56, 3.56, 36.17], [0.84, 5.47, 34.59], [2.66, 6.08, 34.54], [3.51, 5.45, 32.9], [3.59, 3.56, 32.91], [0.92, 5.34, 31.54], [2.58, 6.14, 31.29]], "largest_force_eV_per_A": 0.048}, "notes_on_the_results": {"warnings": ["Cu₃VS₄'s bare levels, and so the dipole, are those of its partly filled plane, and may be far from a real surface's. So may the line-up, where the crystals hardly bond."]}, "run_times": ["structure search with the learned potential PET-MAD and D3 (120 atoms): 403 s on 16 vCPUs (AMD EPYC).", "r²SCAN+rVV10 potentials and edges of a bulk crystal in our DFT code, 2 runs (2 to 8 atoms): 6 to 8 s each on 16 vCPUs (AMD EPYC).", "HSE06 band edges of a bulk crystal in our DFT code, 2 runs (2 to 8 atoms): 4 to 13 s each on 16 vCPUs (AMD EPYC).", "r²SCAN+rVV10 relaxation of a slab in our DFT code, 3 runs (48 to 120 atoms): 53 to 272 s each on 16 vCPUs (AMD EPYC, Intel Xeon).", "r²SCAN+rVV10 single point of a slab in our DFT code, 3 runs (48 to 120 atoms): 32 to 208 s each on 16 vCPUs (AMD EPYC)."]}